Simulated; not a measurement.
{"formula": "Sr3InAlO6", "space_group": "R-3c", "property": "dielectric response", "method": {"name": "r²SCAN perturbation theory, at 0 K", "program": "dft", "known_error": "In our tests against measurements, in r²SCAN, electronic permittivities of main-group and closed-shell compounds were typically 4% too high (65 crystals), and static ones under 20 were 4% off (85, mostly measured at room temperature)."}, "notes": ["The indices and the reflectance, at normal incidence, hold well below the gap and above the vibrations, and the polarisability is by Clausius and Mossotti's relation. A single permittivity is a mean over directions, and the single index and the reflectance follow from the mean electronic permittivity. The principal indices are listed lowest first, and the birefringence is their spread.", "Tensors have x along a and y in the plane of a and b, and a Born tensor is that of the atom at its site's listed position, with a row for each direction of the field.", "The listed frequencies are harmonic, at Γ and transverse, with each degenerate set given once. Stability away from Γ wasn't calculated.", "The remaining notes are on the crystal's structure and ground state.", "The gap in r²SCAN is typically 20 to 30% too narrow, by our tests."], "structure": {"cell": {"a": 9.662, "c": 11.027}, "sites": [["Sr", "18e", 0.364, 0, 0.25], ["In", "6a", 0, 0, 0.25], ["Al", "6b", 0, 0, 0], ["O", "36f", 0.0201, 0.1694, 0.3922]], "relaxed_in": "r²SCAN", "starting_structure": "a guess, made by putting other elements into another crystal's structure, and relaxing or resizing it with learned potentials"}, "values": {"static_permittivity": 12.8, "electronic_permittivity": 3.69, "ionic_permittivity": 9.14, "refractive_index": 1.92, "principal_refractive_indices": [1.896, 1.896, 1.972], "birefringence": 0.076, "reflectance_below_the_gap": 0.099, "electronic_polarisability_Å3_per_formula_unit": 16.8, "static_permittivity_tensor": [[12.9, 0, 0], [0, 12.9, 0], [0, 0, 12.8]], "electronic_permittivity_tensor": [[3.59, 0, 0], [0, 3.59, 0], [0, 0, 3.89]], "born_charges_e": [{"site": "Sr", "mean": 2.49, "tensor": [[2.51, 0, 0], [0, 2.63, 0.23], [0, 0.14, 2.33]]}, {"site": "In", "mean": 3.01, "tensor": [[2.64, 0, 0], [0, 2.64, 0], [0, 0, 3.73]]}, {"site": "Al", "mean": 2.85, "tensor": [[2.54, -0.03, 0], [0.03, 2.54, 0], [0, 0, 3.45]]}, {"site": "O", "mean": -2.22, "tensor": [[-1.99, 0.22, -0.03], [0.23, -2.3, -0.03], [-0.02, -0.02, -2.36]]}], "infrared_active_frequencies_cm-1": [124, 130, 142, 154, 173, 229, 234, 244, 323, 347, 403, 442, 448, 472, 480, 534, 535], "permittivity_that_each_adds": [0.01, 0.05, 0.38, 0.14, 0.54, 4.13, 0.07, 0.02, 2.17, 0.0, 0.01, 0.6, 0.21, 0.43, 0.33, 0.03, 0.01], "other_optical_frequencies_cm-1": [106, 120, 126, 132, 161, 170, 172, 203, 212, 225, 236, 270, 280, 311, 350, 368, 415, 448, 472, 475, 507, 520, 579, 595, 600], "highest_polar_longitudinal_frequency_cm-1": 627}, "ground_state": {"method": "r²SCAN", "program": "dft", "energy_above_hull_meV_per_atom": 9, "magnetic_order": "none"}, "notes_on_the_results": {"notes": ["Of the 9.14 that the ions add to the mean permittivity, 4.13 comes from the vibration at 229 cm⁻¹ (kinetic energy 56% O, 20% Sr and 17% Al) and 2.17 from that at 323 cm⁻¹ (70% O and 27% In). The lowest vibration that adds 0.1 or more is at 142 cm⁻¹ (51% Sr and 37% In), and adds 0.38. The polar vibrations' mean frequency, weighted by what each adds and taken over inverse squares, is 244 cm⁻¹.", "The lowest optical vibration's kinetic energy is 65% In and 27% Sr, and the highest one's 100% O.", "The structure's symmetry forbids piezoelectricity."]}, "run_times": {"this_property": ["r²SCAN DFPT Γ-point phonons, permittivity and Born charges with their ground state (22 atoms, 32 k-points, further k-points of its own for the field's response): 42 s on 16 vCPUs (Intel Xeon)."]}}